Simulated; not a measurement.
{"formula": "CaNi3B2", "space_group": "P6_422", "property": "plasma frequency and Fermi velocity", "method": {"name": "r²SCAN", "program": "The DFT code and BoltzTraP2 26.3.1", "known_error": "In our tests on 28 metals, its plasma frequencies missed the measured ones by 13% in the median and were mostly too high, most of all in the magnets Fe and FeSn, at 1.7 and 2.6 times the measured."}, "notes": ["BoltzTraP2 interpolated the bands from 105 irreducible k-points. The sums over the Fermi surface are at 300 K, without spin–orbit coupling. The plasma frequency is Drude's, unscreened. All electrons are taken to have one mean free path λ, which isn't calculated. Correlations that make electrons heavier are left out."], "structure": {"cell": {"a": 5.021, "c": 8.846}, "sites": [["Ca", "3a", 0, 0, 0], ["Ni", "3d", 0.5, 0, 0.5], ["Ni", "6f", 0.5, 0, 0.1996], ["B", "6i", 0.3729, 0.7458, 0]], "relaxed_in": "r²SCAN", "starting_structure": "a guess, made by putting other elements into another crystal's structure, and relaxing or resizing it with learned potentials"}, "values": {"plasma_frequency_eV": 1.82, "rms_fermi_velocity_1e5_m_per_s": 2.2, "resistivity_times_mean_free_path_1e-16_ohm_m2": 35.2, "lowest_plasma_frequency_eV": 1.64, "highest_plasma_frequency_eV": 1.9, "resistivity_times_mean_free_path_along_best_axis_1e-16_ohm_m2": 29.7, "resistivity_times_mean_free_path_along_worst_axis_1e-16_ohm_m2": 56.1}, "ground_state": {"method": "r²SCAN", "program": "dft", "energy_above_hull_meV_per_atom": 21, "magnetic_order": "none"}, "notes_on_the_results": {"notes": ["The plasma frequency is 1.90 eV in the ab plane and 1.64 along c, with a root mean square of 1.82. On their own k-mesh, these sums have 0.28 states per eV and atom at the Fermi level.", "The resistivity times λ is 29.7 × 10⁻¹⁶ Ω m² in the ab plane and 56.1 along c, with a harmonic mean of 35.2."]}, "run_times": {"this_property": ["r²SCAN single point with band energies, 3 runs (18 atoms, 320 k-points): from 21 s (bands at 48 k-points) to 44 s (bands at 320 k-points) on 16 vCPUs (Intel Xeon), summing to 96 s.", "BoltzTraP2, band interpolation and Boltzmann transport, 2 runs (18 atoms, 11 bands): 3 s (48 irreducible k-points) and 3 s (105 irreducible k-points) on 4 vCPUs (Intel Xeon).", "Together these used 26 vCPU-minutes."]}}